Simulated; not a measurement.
{"subject": "Segregation of Bi to the Σ9 (221)[1-10] symmetric tilt boundary of Al (fcc)", "series": ["Guests at the Σ9 (221)[1-10] symmetric tilt boundary of Al (fcc), in which the guest changes", "Bi at the grain boundaries of Al (fcc), in which the boundary changes", "Bi at the Σ9 (221)[1-10] symmetric tilt boundary of fcc metals, in which the host changes"], "method": "Plane-wave PAW r²SCAN, at a cutoff of 330 eV, with no spin–orbit coupling, zero-point energy or entropy. The periodic cell has 160 sites and one guest for every 0.96 nm² of the boundary, 10.2 Å from its images. Its size is fixed, and its second boundary, whose atoms are held, is 13.7 Å away. The learned potential PET-MAD proposed forms at the boundary from 21 starts. r²SCAN relaxed 6 of those forms, mostly the likeliest to be lowest. The perfect crystal, in a cell of 256 sites, was searched likewise. The starts had the guest both on sites and in holes, and an atom that it replaces goes to the perfect crystal. A guest beside a vacancy wasn't tried, and a large one may lie lower there. Relaxations ran to 0.015 eV/Å, looser than the program's default, on 4 k-points with a Gaussian smearing of 0.25 eV. Each energy is a single point on 22 k-points, at a smearing of 0.15 eV, with a search for lower electronic states, extrapolated to no smearing. In those the program solves a few k-points and interpolates to the rest, which isn't its default, and the search's trials take a coarser mesh. The other cells' meshes are about as dense. The other methods are such single points on r²SCAN's lowest structures, scaled to their own volume of Al: PBEsol (300 eV, lengths × 1.0048) and RPBE (300 eV, lengths × 1.0177). Neighbours are an element's atoms up to 1.25 times as far as its nearest. A Bader charge is left out where the program warned that the basins are ill-defined. A segregation energy is a form's energy less that of the guest's lowest form in the perfect crystal, so a negative one means that the boundary binds it. Whether the guest would dissolve or precipitate isn't tested.", "known_errors": "In our tests on 14 cases in metals, twice the area moved the lowest segregation energy by 0.04 eV on average (6% of the mean size, and at most 0.20 eV), and the change in the work of separation by 0.05 eV on average (5% of the mean size, and at most 0.39 eV). Harder searches on other potentials found a form over 0.05 eV lower, in the bulk or at the boundary, in none of 40 random cases, and on the faces in 1 of 40.", "lab_check": "This sort missed its lab check, of segregation energies in metals. Differences between guests' enthalpies in one metal were off by 0.43 eV, or 139% of their measured size. The median of three of our higher-energy boundaries stood for a polycrystal. Ours is the lowest site's energy at 0 K, while a measurement is made hot, and averages over many sites.", "clean_boundary": {"method": "r²SCAN", "crystal": "fcc", "sigma": 9, "disorientation_deg": 38.94, "energy_J_m2": 0.585, "excess_volume_A": 0.42, "work_of_separation_J_m2": 1.55, "roomiest_hole_radius_A": 2.22, "roomiest_hole_radius_in_the_bulk_A": 2.0, "repeat_in_coincidence_cells": 1, "found_by": "A search of 1,382 trials on interatomic potentials, ranked by the learned PET-MAD, varied the grains' slide, the boundary's number of atoms and its repeat, at the crystal's composition. r²SCAN relaxed the lowest candidates, and this is the lowest of those that ended soundly, or the simplest that ties with it. Another form lies within 3% of its energy."}, "in_the_perfect_crystal": [{"form": "in place of Al", "r²SCAN": {"site_without_the_guest": {"neighbours": "12 Al at a mean 2.82 Å", "Voronoi_volume_A3": 15.9}, "guest_to_neighbours_A": {"Al": [2.96, 2.96, 2.96, 2.96, 2.96, 2.96, 2.96, 2.96, 2.96, 2.96, 2.96, 2.96]}, "guest_Voronoi_volume_A3": 18.4, "largest_move_of_the_host_A": 0.14, "guest_Bader_charge_e": -1.09}}], "at_the_boundary": [{"form": "in place of Al, 1.2 Å from the plane (the roomiest site)", "such_places_per_nm2": 8.36, "r²SCAN": {"site_without_the_guest": {"neighbours": "10 Al at a mean 2.80 Å", "Voronoi_volume_A3": 17.5}, "guest_off_that_site_A": 0.48, "guest_to_neighbours_A": {"Al": [2.8, 2.87, 2.87, 2.96, 2.97, 3.12, 3.14, 3.14, 3.15, 3.16, 3.27]}, "guest_Voronoi_volume_A3": 20.6, "largest_move_of_the_host_A": 0.33, "guest_Bader_charge_e": -0.82, "segregation_energy_eV": -0.85}}, {"form": "in place of Al, 0.6 Å from the plane", "such_places_per_nm2": 8.36, "r²SCAN": {"site_without_the_guest": {"neighbours": "10 Al at a mean 2.79 Å", "Voronoi_volume_A3": 16.9}, "guest_to_neighbours_A": {"Al": [2.82, 2.95, 2.95, 2.96, 2.96, 2.96, 2.97, 2.98, 2.98, 3.03]}, "guest_Voronoi_volume_A3": 20.4, "largest_move_of_the_host_A": 0.25, "guest_Bader_charge_e": -1.02, "segregation_energy_eV": -0.75}}, {"form": "in place of Al, 1.8 Å from the plane", "such_places_per_nm2": 8.36, "r²SCAN": {"site_without_the_guest": {"neighbours": "11 Al at a mean 2.84 Å", "Voronoi_volume_A3": 17.2}, "guest_off_that_site_A": 0.38, "guest_to_neighbours_A": {"Al": [2.85, 2.86, 2.94, 2.94, 2.97, 2.97, 3.11, 3.17, 3.17, 3.19, 3.2, 3.23, 3.5]}, "guest_Voronoi_volume_A3": 20.2, "largest_move_of_the_host_A": 0.27, "guest_Bader_charge_e": -0.81, "segregation_energy_eV": -0.72}}, {"form": "in place of Al, 2.5 Å from the plane", "such_places_per_nm2": 8.36, "r²SCAN": {"site_without_the_guest": {"neighbours": "11 Al at a mean 2.82 Å", "Voronoi_volume_A3": 17.0}, "guest_off_that_site_A": 0.36, "guest_to_neighbours_A": {"Al": [2.86, 2.86, 2.87, 2.87, 2.95, 2.96, 3.07, 3.07, 3.13, 3.14, 3.26]}, "guest_Voronoi_volume_A3": 20.0, "largest_move_of_the_host_A": 0.28, "guest_Bader_charge_e": -0.94, "segregation_energy_eV": -0.56}}, {"form": "in place of Al, 3.0 Å from the plane", "such_places_per_nm2": 8.36, "r²SCAN": {"site_without_the_guest": {"neighbours": "12 Al at a mean 2.83 Å", "Voronoi_volume_A3": 16.1}, "guest_off_that_site_A": 0.91, "guest_to_neighbours_A": {"Al": [2.95, 3.01, 3.02, 3.02, 3.02, 3.03, 3.04, 3.04, 3.05, 3.58, 3.6, 3.6, 3.63, 3.63, 3.64]}, "guest_Voronoi_volume_A3": 21.4, "largest_move_of_the_host_A": 1.04, "guest_Bader_charge_e": -0.68, "segregation_energy_eV": -0.39}}, {"form": "in place of Al, 3.2 Å from the plane (the tightest site)", "such_places_per_nm2": 8.36, "r²SCAN": {"site_without_the_guest": {"neighbours": "12 Al at a mean 2.82 Å", "Voronoi_volume_A3": 15.8}, "guest_to_neighbours_A": {"Al": [2.85, 2.88, 2.88, 2.95, 2.96, 3.08, 3.12, 3.12, 3.13, 3.13, 3.14, 3.14, 3.56]}, "guest_Voronoi_volume_A3": 19.5, "largest_move_of_the_host_A": 0.8, "segregation_energy_eV": -0.09}}], "lowest_form": {"segregation_energy_eV": {"r²SCAN": -0.85, "PBEsol": -0.72, "RPBE": -0.72}, "agreement": "The methods agree on the sign. In r²SCAN, PBEsol and RPBE the boundary binds the guest. They span 0.13 eV, or 15% of the largest."}, "cohesion": {"method": "The cell is parted at the weakest cut that was found for the clean boundary (others may be as weak) by 13 Å of vacuum, with a dipole correction, and relaxed. The change in the work of separation is the guest's energy on the faces less that in its lowest form at the boundary (Rice and Wang's measure), so a positive one strengthens it and a negative one embrittles it. This is ideal brittle parting, with no plasticity, and it matters only as far as the guest gathers there. r²SCAN relaxed 3 of the potential's forms on the faces.", "lab_check": "This sort passed its lab check, of the sign of a guest's effect on cohesion in metals. Most of those measurements are loose, and the size of the change is unchecked.", "with_the_guest_in_its_lowest_form_on_or_just_under_either_face": {"form": "added, 1.2 Å beyond the outermost plane of a face", "r²SCAN": {"guest_to_neighbours_A": {"Al": [2.85, 2.85, 2.99, 3.1, 3.1]}, "largest_move_of_the_host_A": 0.25, "guest_Bader_charge_e": -0.82, "change_in_work_function_eV": -0.02, "segregation_energy_eV": -2.71}, "change_in_work_of_separation_eV_per_guest": {"r²SCAN": -1.86, "PBEsol": -1.4, "RPBE": -1.55}, "at_this_coverage": {"r²SCAN": {"J_m2": -0.31, "percent_of_the_clean_work": -20.1}}, "agreement": "The methods agree on the sign. In r²SCAN, PBEsol and RPBE it lowers the work of separation of the boundary. They span 0.46 eV, or 25% of the largest."}, "with_the_guest_left_where_that_cut_finds_it": {"form": "1.2 Å beyond the outermost plane of a face, with one Al site left empty on the other face", "r²SCAN": {"site_without_the_guest": {"neighbours": "9 Al at a mean 2.81 Å"}, "guest_to_neighbours_A": {"Al": [2.85, 2.85, 2.99, 3.09, 3.09]}, "largest_move_of_the_host_A": 0.24, "guest_Bader_charge_e": -0.82, "change_in_work_function_eV": -0.02, "segregation_energy_eV": -2.28}, "change_in_work_of_separation_eV_per_guest": {"r²SCAN": -1.44, "PBEsol": -0.95, "RPBE": -1.19}, "at_this_coverage": {"r²SCAN": {"J_m2": -0.24, "percent_of_the_clean_work": -15.5}}, "agreement": "The methods agree on the sign. In r²SCAN, PBEsol and RPBE it lowers the work of this parting, which isn't the easiest. They span 0.49 eV, or 34% of the largest."}}, "structure": {"about": "The lowest form at the boundary, relaxed in r²SCAN, in Å, from the guest outwards. The boundary is normal to z.", "cell": [[5.649, 8.474, 0.0], [-5.649, 8.474, 0.0], [0.0, 0.0, 27.466]], "atoms": "Bi 0.00 0.00 0.00; Al 0.01 -2.41 1.43; Al 1.55 2.41 0.15; Al -1.55 2.41 0.15; Al -2.93 -0.11 -0.44; Al 2.93 -0.11 -0.44; Al 0.01 1.68 2.64; Al 1.43 1.26 -2.49; Al -1.43 1.26 -2.49; Al -1.42 -2.61 -1.05; Al 1.43 -2.61 -1.06; Al 0.00 -1.13 -3.07; Al -1.38 -0.72 3.30; Al 1.41 -0.72 3.30; Al -2.78 -2.15 1.37; Al 2.81 -2.15 1.37; Al 0.00 3.61 -1.80; Al -2.80 1.58 2.56; Al 2.82 1.58 2.55; Al -2.81 -1.13 -3.06; Al 2.81 -1.13 -3.06; Al -1.38 4.10 2.12; Al 1.41 4.10 2.12; Al -2.86 3.62 -1.84; Al 2.86 3.62 -1.84; Al -4.24 1.24 -2.51; Al 4.25 1.24 -2.51; Al 0.01 -3.09 4.08; Al -1.45 -4.51 2.11; Al 0.01 2.66 -4.46; Al 1.48 -4.51 2.11; Al 0.00 -4.88 -1.81; Al -1.40 0.28 -5.11; Al 1.42 0.28 -5.11; Al -1.40 -3.46 -3.80; Al 1.41 -3.46 -3.80; Al 0.02 0.70 5.33; Al -4.21 -0.70 3.30; Al 4.24 -0.70 3.30; Al -1.40 3.04 4.67; Al 1.43 3.04 4.67; Al -2.80 -3.04 4.07; Al 2.83 -3.04 4.07; Al -2.82 2.65 -4.46; Al 2.83 2.65 -4.47; Al -2.80 0.70 5.32; Al 2.83 0.70 5.32; Al 0.01 -2.06 -5.77; Al -1.41 5.89 -1.03; Al 1.42 5.89 -1.03; Al -1.40 -1.63 6.01; Al 1.42 -1.64 6.01; Al -1.41 5.02 -3.78; Al 1.42 5.02 -3.78; Al 1.37 -6.30 0.14; Al -1.38 -6.30 0.14; Al 0.01 6.36 1.37; Al -4.22 0.27 -5.10; Al 4.24 0.27 -5.10; Al -2.81 -2.07 -5.76; Al 2.83 -2.07 -5.77; Al 0.01 5.45 4.08; Al 0.01 1.70 -7.11; Al -1.40 -5.46 4.67; Al 1.43 -5.46 4.67; Al 0.00 -5.82 -4.47; Al 0.01 -6.89 2.57; Al -4.22 -1.63 6.02; Al 4.25 -1.62 6.02; Al -1.40 4.05 -6.44; Al 1.42 4.05 -6.44; Al -1.40 2.12 7.34; Al 1.43 2.11 7.34; Al 0.02 -4.02 6.69; Al -2.81 1.70 -7.10; Al 2.84 1.69 -7.10; Al -1.40 -0.69 -7.76; Al 1.43 -0.68 -7.76; Al -1.40 -4.42 -6.45; Al 0.01 7.33 -3.08; Al 1.42 -4.42 -6.45; Al 0.02 -0.23 8.01; Al 0.01 4.47 6.68; Al -2.81 -4.01 6.68; Al 2.84 -4.01 6.68; Al 0.00 8.33 -0.47; Al -2.81 -0.23 8.00; Al 2.84 -0.23 8.00; Al 0.01 6.40 -5.77; Al -4.22 2.11 7.34; Al -4.22 -0.69 -7.76; Al 4.25 -0.69 -7.76; Al 0.01 -3.03 -8.44; Al -1.39 -2.58 8.67; Al 1.43 -2.58 8.67; Al -2.81 -3.03 -8.43; Al 2.84 -3.03 -8.44; Al 0.02 -7.78 5.32; Al -1.40 3.11 -9.11; Al 1.43 3.11 -9.11; Al 0.02 0.72 -9.71; Al -1.40 -6.36 7.34; Al 0.01 -6.78 -7.11; Al 0.02 3.52 9.34; Al 0.01 5.44 -8.43; Al -2.81 0.72 -9.71; Al 2.84 0.72 -9.71; Al -1.39 1.18 10.01; Al 1.43 1.18 10.01; Al -2.81 3.52 9.34; Al 2.84 3.52 9.34; Al 0.02 -4.95 9.34; Al -1.39 5.90 8.67; Al 1.43 5.90 8.67; Al -1.39 -1.64 -10.44; Al 1.43 -1.64 -10.44; Al -1.40 -5.37 -9.11; Al 1.43 -5.37 -9.11; Al 0.02 -1.15 10.69; Al -4.22 1.18 10.01; Al 4.25 1.18 10.01; Al -2.81 -1.15 10.69; Al 2.84 -1.15 10.68; Al -4.22 -1.64 -10.45; Al 4.25 -1.64 -10.45; Al 0.02 8.25 8.01; Al 0.02 -3.95 -11.15; Al -1.39 -3.52 11.28; Al 1.43 -3.52 11.28; Al -1.39 2.09 -11.71; Al 1.43 2.09 -11.71; Al 0.02 4.53 -11.15; Al -2.81 -3.95 -11.15; Al 2.84 -3.95 -11.15; Al 0.02 2.59 12.02; Al 0.02 -0.19 -12.35; Al -1.39 4.95 11.28; Al 1.43 4.95 11.28; Al 0.02 -7.75 -9.71; Al -2.81 2.59 12.02; Al -4.22 2.09 -11.71; Al 2.84 2.59 12.02; Al -2.81 -0.19 -12.35; Al 2.84 -0.19 -12.35; Al -1.39 0.29 12.73; Al 1.43 0.29 12.73; Al 0.02 7.33 10.68; Al 0.02 -5.89 12.02; Al -1.39 -6.38 -11.71; Al -4.22 0.29 12.73; Al 4.26 0.29 12.73; Al 0.02 -2.14 13.29; Al -2.81 -2.14 13.29; Al 2.84 -2.14 13.29; Al -1.39 4.05 -13.54; Al 1.43 4.05 -13.54; Al -1.39 -4.42 -13.54; Al 1.43 -4.42 -13.54; Al 0.02 6.33 13.29; Al 0.02 8.29 -12.35"}, "run_times": ["relaxations with the learned potential PET-MAD, which propose the guest's sites, 3 runs (160 to 256 atoms): 314 to 352 s each on 16 vCPUs (AMD EPYC).", "r²SCAN relaxation, 19 runs (160 to 257 atoms): 37 to 169 s each on 8 vCPUs (AMD EPYC).", "r²SCAN single point, with a search for lower electronic states, in the DFT code, 9 runs (160 to 256 atoms): 16 to 22 s each on one H200.", "PBEsol stresses of the perfect crystal, for its lattice, in the DFT code (1 atoms): 4 s on 16 vCPUs (AMD EPYC).", "PBEsol single point, with a search for lower electronic states, in the DFT code, 5 runs (160 to 256 atoms): 14 to 16 s each on one H200.", "RPBE stresses of the perfect crystal, for its lattice, in the DFT code (1 atoms): 4 s on 16 vCPUs (AMD EPYC).", "RPBE single point, with a search for lower electronic states, in the DFT code, 6 runs (160 to 256 atoms): 12 to 18 s each on one H200.", "r²SCAN single point, with a search for lower electronic states, in the DFT code, 3 runs (160 to 161 atoms): 17 to 22 s each on one H100.", "PBEsol single point, with a search for lower electronic states, in the DFT code (160 atoms): 65 s on 16 vCPUs (AMD EPYC).", "RPBE single point, with a search for lower electronic states, in the DFT code (160 atoms): 72 s on 16 vCPUs (AMD EPYC).", "PBEsol single point, with a search for lower electronic states, in the DFT code (161 atoms): 25 s on one H100."]}